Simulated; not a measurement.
{"material": "R-3m Al₄C₃(0001) on I4/mmm RbAgO(100)", "family": "junctions of semiconductors and insulators", "design": {"substrate": "RbAgO", "film": "Al4C3", "fit": 1}, "method": "One abrupt interface between two stoichiometric slabs in vacuum, at 0 K, with the film strained to the substrate. Indices are on the axes of each space group's standard setting. Each crystal was relaxed beforehand in r²SCAN+rVV10 in VASP. The learned potential PET-MAD ranked its faces and endings, and with D3 chose the arrangement, and but for magnetic metals and some other magnets set the film's thinning and inner displacements and each slab's far face, which DFT holds as they are. r²SCAN+rVV10 in our DFT code (PAW, 480 eV, dipole correction) relaxed up to 6 Å on each side of the interface, and the same atoms of each slab alone, for up to three pairs of endings. The values are those of the pair with the highest work of separation less the cost of its two cuts, which is the potential's less what the bare slabs gain in DFT. Band edges are those of the unstrained bulk crystals in HSE06, plus any spin–orbit shift from r²SCAN in VASP, lined up by the atoms' potentials in each slab's middle, and followed to the interface along any field there.", "check_against_measurements": {"summary": "The valence offsets were compared with published measurements on 103 pairs, whatever face was measured, and the conduction offsets on 40, many of them derived from measured gaps. They were 0.91 and 0.93 eV off (root mean square). Half of the valence offsets were within 0.38 eV, but 19 missed by over 1 eV, and the worst by 3.9 eV. Sorted afterwards, those with a face that is said to be made neutral by a partly filled plane, or with a warning of a field, did no better than predicting no change, and those with a gap of over 6 eV were about 1.2 eV off. The work and the dipole are unchecked. About a fifth of the library was added after this comparison: most of its magnets, ordered alloys and semimetals, every crystal of over 24 atoms, and those with Pr, Nd or a noble gas.", "properties": {"valence offset": {"bar": "missed, with a mean error in a change of 0.92 eV, against a bar of 0.35 and 1.76 for predicting no change", "least_change_taken_as_resolved": "0.95 eV"}, "conduction offset": {"bar": "missed, with a mean error in a change of 0.70 eV, against a bar of 0.35 and 1.42 for predicting no change", "least_change_taken_as_resolved": "0.95 eV"}}}, "known_limit": "Our DFT code often warns that a k-mesh, which is shifted off Γ, lacks the crystal's symmetry. For 107 bulk crystals with that warning, the HSE06 gaps were within 0.1 eV of VASP's. Its effect on the slabs is untested.", "warnings": ["Nothing tests how far the two crystals would react in time, or whether this interface could be grown. Other faces, endings or oxygen contents can give very different values."], "substrate": {"formula": "RbAgO", "space_group": "I4/mmm", "lattice_lengths_A": [9.968, 9.968, 5.746], "face": "(100)", "cells_in_the_ending": 1, "outer_planes_before_relaxing": "RbO, Ag₂ at 1.7 Å", "on_the_relaxed_bare_face": "each element's outermost atom lies at a depth of 0.0 Å for Rb, 0.4 Å for O and 1.8 Å for Ag", "hse06_gap_eV": 2.88, "r2scan_rvv10_gap_without_spin_orbit_coupling_eV": 1.83, "spin_orbit_coupling_included": true, "bare_ionisation_energy_eV": 3.98, "bare_electron_affinity_eV": 1.1}, "film": {"formula": "Al4C3", "space_group": "R-3m", "lattice_lengths_A": [3.33, 3.33, 24.898], "face": "(0001)", "cells_in_the_ending": 1, "outer_planes_before_relaxing": "Al, C at 0.3 Å, Al at 2.2 Å", "on_the_relaxed_bare_face": "each element's outermost atom lies at a depth of 0.0 Å for Al and 0.2 Å for C", "note": "The lattice lengths are the unstrained crystal's, and the bare levels the strained film's.", "hse06_gap_eV": 2.14, "r2scan_rvv10_gap_without_spin_orbit_coupling_eV": 1.67, "spin_orbit_coupling_included": false, "bare_ionisation_energy_eV": 4.6, "bare_electron_affinity_eV": 2.46}, "fit": "6 cells of Al₄C₃(0001) on 1 of RbAgO(100), with [10-10] along [001], in 57.3 Å² and 174 atoms; the film is strained by −0.2% and −0.4% in the plane and +0.2% along its normal", "values": {"valence_offset_eV": 1.6, "conduction_offset_eV": 0.86, "work_of_separation_J_per_m2": 0.57, "shortest_distance_across_A": 1.84, "interface_dipole_eV": 2.22, "alignment": "staggered (type II), with the lower conduction edge in RbAgO and the higher valence edge in Al₄C₃"}, "standard_errors": {}, "definitions": {"valence_offset_eV": "The film's valence edge less the substrate's.", "conduction_offset_eV": "The film's conduction edge less the substrate's.", "work_of_separation_J_per_m2": "The energy to part the interface into two relaxed slabs, with the film still strained.", "shortest_distance_across_A": "The shortest distance between an atom of the substrate and one of the film.", "interface_dipole_eV": "How far joining raises the film's levels against the substrate's, from where a common vacuum level puts them."}, "search": ["the learned potential PET-MAD, with D3's dispersion, relaxed 32 placings, and has a work of separation of 0.63 J/m² for this one", "RbAgO ends, before relaxing and in one cell of its face, in RbO, Ag₂ at 1.7 Å", "Al₄C₃ ends, before relaxing and in one cell of its face, in Al, C at 0.3 Å, Al at 2.2 Å"], "other_endings": [], "bonding": "shortest distance across 1.84 Å (Al–O, the film's atom first); contacts within 1.17 times their covalent radii and 0.7 Å of both atoms' shortest: Al–O 1.7 per nm² at 1.84 Å, C–Rb 1.7 per nm² at 3.07 Å, Al–Rb 3.5 per nm² at 3.26 Å", "structure": {"cell_A": [[5.746, 0.0, 0.0], [0.0, 9.968, 0.0], [0.0, 0.0, 60.48]], "symbols": "Rb O Ag Ag Rb Rb O O Ag Ag Rb O O Rb Ag Ag Rb Rb O O Ag Ag Rb O O Rb Ag Ag Rb Rb O O Ag Ag Rb O O Rb Ag Ag Rb Rb O O Ag Ag O Rb Al C Al C Al C Al Al C Al C Al C Al Al C Al C Al C Al Al C Al C Al C Al Al C Al C Al C Al Al C Al C Al C Al Al C Al C Al C Al Al C Al C Al C Al Al C Al C Al C Al Al C Al C Al C Al Al C Al C Al C Al Al C Al C Al C Al Al C Al C Al C Al Al C Al C Al C Al Al C Al C Al C Al Al C Al C Al C Al Al C Al C Al C Al Al C Al C Al C Al", "substrate_atoms": 48, "positions_from_the_learned_potential_A": [[2.87, 4.98, 7.25], [0.0, 4.99, 7.6], [0.0, 3.52, 9.01], [5.74, 6.45, 9.01], [2.87, 8.11, 10.46], [2.87, 1.86, 10.45], [0.0, 2.11, 10.48], [5.74, 7.86, 10.48], [5.74, 6.44, 11.94], [5.75, 3.53, 11.94], [5.74, 9.97, 12.2], [2.87, 0.0, 12.49], [5.74, 4.98, 13.38], [2.87, 4.98, 13.55], [2.87, 8.51, 13.95], [2.87, 1.45, 13.95], [0.0, 3.12, 15.41], [0.0, 6.84, 15.41], [2.87, 7.07, 15.41], [2.87, 2.89, 15.41], [2.87, 1.45, 16.86], [2.87, 8.51, 16.86], [2.87, 4.98, 17.27], [0.0, 4.98, 17.5], [2.87, 0.0, 18.3], [0.0, 0.0, 18.53], [0.0, 3.53, 18.94], [0.0, 6.44, 18.94], [2.87, 8.11, 20.39], [2.87, 1.86, 20.39], [0.0, 2.09, 20.39], [0.0, 7.88, 20.39], [0.0, 6.44, 21.84], [0.0, 3.53, 21.84], [0.0, 9.97, 22.23], [2.88, 0.0, 22.49], [5.75, 4.98, 23.3], [2.88, 4.99, 23.5], [2.88, 8.5, 23.91], [2.89, 1.48, 23.9], [0.01, 3.23, 25.34], [5.74, 6.75, 25.34], [2.88, 7.01, 25.32], [2.9, 2.97, 25.31], [2.84, 1.62, 26.82], [2.83, 8.36, 26.82], [2.75, 0.01, 28.09], [5.69, 0.01, 27.54], [4.65, 6.66, 53.23], [2.73, 6.66, 52.99], [2.74, 6.66, 51.05], [4.65, 6.66, 50.04], [3.69, 8.32, 49.06], [3.69, 8.32, 47.15], [4.65, 6.66, 46.81], [3.69, 8.32, 44.99], [4.65, 6.66, 44.65], [4.65, 6.66, 42.74], [3.69, 8.32, 41.74], [5.61, 8.32, 40.75], [5.6, 8.32, 38.83], [3.69, 8.32, 38.49], [2.73, 0.02, 36.67], [3.69, 8.32, 36.33], [3.7, 8.32, 34.42], [2.74, 6.66, 33.45], [4.64, 6.64, 32.45], [4.63, 6.65, 30.51], [5.6, 5.0, 30.25], [4.65, 0.01, 53.23], [2.73, 0.01, 52.99], [2.74, 0.01, 51.05], [4.65, 0.01, 50.04], [3.69, 1.67, 49.06], [3.69, 1.68, 47.15], [4.65, 0.02, 46.81], [3.69, 1.68, 44.99], [4.65, 0.02, 44.65], [4.65, 0.02, 42.74], [3.69, 1.68, 41.74], [5.61, 1.68, 40.75], [5.6, 1.68, 38.83], [3.69, 1.68, 38.49], [2.73, 3.34, 36.67], [3.69, 1.68, 36.33], [3.69, 1.68, 34.42], [2.73, 0.02, 33.46], [4.6, 0.02, 32.42], [4.65, 0.01, 30.5], [5.61, 8.3, 30.38], [1.78, 8.32, 53.23], [5.61, 8.32, 52.99], [5.61, 8.32, 51.05], [1.78, 8.32, 50.04], [0.82, 0.01, 49.06], [0.82, 0.02, 47.15], [1.77, 8.32, 46.81], [0.82, 0.02, 44.99], [1.77, 8.32, 44.65], [1.78, 8.32, 42.74], [0.82, 0.02, 41.74], [2.73, 0.02, 40.75], [2.73, 0.02, 38.83], [0.82, 0.02, 38.49], [5.61, 1.68, 36.67], [0.82, 0.02, 36.33], [0.81, 0.02, 34.41], [5.6, 8.32, 33.43], [1.81, 8.36, 32.42], [1.79, 8.33, 30.49], [2.72, 6.67, 30.26], [4.65, 3.34, 53.23], [2.73, 3.33, 52.99], [2.74, 3.34, 51.05], [4.65, 3.34, 50.04], [3.69, 5.0, 49.06], [3.69, 5.0, 47.15], [4.65, 3.34, 46.81], [3.69, 5.0, 44.99], [4.65, 3.34, 44.65], [4.65, 3.34, 42.74], [3.69, 5.0, 41.74], [5.61, 5.0, 40.75], [5.6, 5.0, 38.83], [3.69, 5.0, 38.49], [2.73, 6.66, 36.67], [3.69, 5.0, 36.33], [3.69, 5.0, 34.43], [2.73, 3.34, 33.45], [4.64, 3.35, 32.45], [4.63, 3.35, 30.51], [5.61, 1.7, 30.38], [1.78, 1.67, 53.23], [5.61, 1.67, 52.99], [5.61, 1.67, 51.05], [1.78, 1.67, 50.04], [0.82, 3.34, 49.06], [0.82, 3.34, 47.15], [1.77, 1.68, 46.81], [0.82, 3.34, 44.99], [1.77, 1.68, 44.65], [1.78, 1.68, 42.74], [0.82, 3.34, 41.74], [2.73, 3.34, 40.75], [2.73, 3.34, 38.83], [0.82, 3.34, 38.49], [5.61, 5.0, 36.67], [0.82, 3.34, 36.33], [0.82, 3.33, 34.42], [5.6, 1.68, 33.43], [1.81, 1.64, 32.41], [1.79, 1.66, 30.49], [2.75, 0.01, 29.9], [1.78, 5.0, 53.23], [5.61, 5.0, 52.99], [5.61, 5.0, 51.05], [1.78, 5.0, 50.04], [0.82, 6.66, 49.06], [0.82, 6.66, 47.15], [1.77, 5.0, 46.81], [0.82, 6.66, 44.99], [1.77, 5.0, 44.65], [1.78, 5.0, 42.74], [0.82, 6.66, 41.74], [2.73, 6.66, 40.75], [2.73, 6.66, 38.83], [0.82, 6.66, 38.49], [5.61, 8.32, 36.67], [0.82, 6.66, 36.33], [0.82, 6.67, 34.42], [5.61, 5.0, 33.45], [1.77, 5.0, 32.43], [1.76, 5.0, 30.49], [2.71, 3.33, 30.26]], "relaxed_positions_A": [[2.87, 4.98, 7.25], [0.0, 4.99, 7.6], [0.0, 3.52, 9.01], [5.74, 6.45, 9.01], [2.87, 8.11, 10.46], [2.87, 1.86, 10.45], [0.0, 2.11, 10.48], [5.74, 7.86, 10.48], [5.74, 6.44, 11.94], [5.75, 3.53, 11.94], [5.74, 9.97, 12.2], [2.87, 0.0, 12.49], [5.74, 4.98, 13.38], [2.87, 4.98, 13.55], [2.87, 8.51, 13.95], [2.87, 1.45, 13.95], [0.0, 3.12, 15.41], [0.0, 6.84, 15.41], [2.87, 7.07, 15.41], [2.87, 2.89, 15.41], [2.87, 1.45, 16.86], [2.87, 8.51, 16.86], [2.87, 4.98, 17.27], [0.0, 4.98, 17.5], [2.87, 0.0, 18.3], [0.0, 0.0, 18.53], [0.0, 3.53, 18.94], [0.0, 6.44, 18.94], [2.87, 8.11, 20.39], [2.87, 1.86, 20.39], [0.0, 2.09, 20.39], [0.0, 7.88, 20.39], [0.0, 6.44, 21.84], [0.0, 3.53, 21.84], [0.0, 9.97, 22.23], [2.88, 0.0, 22.44], [5.75, 4.98, 23.3], [2.87, 4.99, 23.51], [2.88, 8.51, 23.88], [2.88, 1.46, 23.87], [0.0, 3.23, 25.41], [5.74, 6.74, 25.41], [2.88, 7.03, 25.28], [2.89, 2.94, 25.27], [2.84, 1.57, 26.76], [2.84, 8.41, 26.76], [2.77, 0.01, 28.07], [5.7, 0.01, 27.6], [4.65, 6.65, 53.22], [2.73, 6.65, 52.98], [2.74, 6.65, 51.04], [4.65, 6.65, 50.03], [3.69, 8.32, 49.05], [3.69, 8.32, 47.14], [4.64, 6.66, 46.8], [3.69, 8.32, 44.98], [4.65, 6.66, 44.64], [4.65, 6.66, 42.72], [3.69, 8.32, 41.73], [5.6, 8.32, 40.74], [5.6, 8.32, 38.82], [3.69, 8.32, 38.48], [2.73, 0.01, 36.66], [3.69, 8.32, 36.32], [3.69, 8.32, 34.41], [2.73, 6.66, 33.42], [4.63, 6.64, 32.43], [4.64, 6.65, 30.49], [5.6, 5.0, 30.28], [4.65, 0.01, 53.22], [2.73, 0.01, 52.98], [2.74, 0.01, 51.04], [4.65, 0.01, 50.03], [3.69, 1.67, 49.05], [3.69, 1.68, 47.14], [4.64, 0.01, 46.8], [3.69, 1.68, 44.98], [4.65, 0.01, 44.64], [4.65, 0.01, 42.72], [3.69, 1.67, 41.73], [5.6, 1.68, 40.74], [5.6, 1.68, 38.82], [3.69, 1.68, 38.48], [2.73, 3.34, 36.66], [3.69, 1.68, 36.32], [3.69, 1.68, 34.41], [2.73, 0.01, 33.43], [4.6, 0.01, 32.41], [4.66, 0.01, 30.49], [5.61, 8.31, 30.39], [1.78, 8.32, 53.22], [5.6, 8.31, 52.98], [5.61, 8.32, 51.04], [1.77, 8.32, 50.03], [0.82, 0.01, 49.05], [0.81, 0.01, 47.14], [1.77, 8.32, 46.8], [0.82, 0.01, 44.98], [1.77, 8.32, 44.64], [1.77, 8.32, 42.72], [0.82, 0.01, 41.73], [2.73, 0.01, 40.74], [2.73, 0.01, 38.82], [0.81, 0.01, 38.48], [5.61, 1.68, 36.66], [0.82, 0.01, 36.32], [0.8, 0.01, 34.4], [5.6, 8.32, 33.41], [1.81, 8.36, 32.39], [1.78, 8.33, 30.47], [2.72, 6.67, 30.25], [4.65, 3.33, 53.22], [2.73, 3.33, 52.98], [2.74, 3.33, 51.04], [4.65, 3.33, 50.03], [3.69, 4.99, 49.05], [3.69, 5.0, 47.14], [4.64, 3.34, 46.8], [3.69, 5.0, 44.98], [4.65, 3.34, 44.64], [4.65, 3.34, 42.72], [3.69, 5.0, 41.73], [5.6, 5.0, 40.74], [5.6, 5.0, 38.82], [3.69, 5.0, 38.48], [2.73, 6.66, 36.66], [3.69, 5.0, 36.32], [3.69, 5.0, 34.41], [2.73, 3.34, 33.42], [4.63, 3.35, 32.43], [4.64, 3.35, 30.49], [5.61, 1.69, 30.39], [1.78, 1.67, 53.22], [5.6, 1.67, 52.98], [5.61, 1.67, 51.04], [1.77, 1.67, 50.03], [0.82, 3.33, 49.05], [0.81, 3.34, 47.14], [1.77, 1.68, 46.8], [0.82, 3.34, 44.98], [1.77, 1.68, 44.64], [1.77, 1.67, 42.72], [0.82, 3.34, 41.73], [2.73, 3.34, 40.74], [2.73, 3.34, 38.82], [0.81, 3.34, 38.48], [5.61, 5.0, 36.66], [0.82, 3.34, 36.32], [0.82, 3.33, 34.4], [5.6, 1.68, 33.41], [1.81, 1.64, 32.39], [1.78, 1.66, 30.47], [2.75, 0.01, 29.91], [1.78, 4.99, 53.22], [5.6, 4.99, 52.98], [5.61, 4.99, 51.04], [1.77, 4.99, 50.03], [0.82, 6.65, 49.05], [0.81, 6.66, 47.14], [1.77, 5.0, 46.8], [0.82, 6.66, 44.98], [1.77, 5.0, 44.64], [1.77, 5.0, 42.72], [0.82, 6.66, 41.73], [2.73, 6.66, 40.74], [2.73, 6.66, 38.82], [0.81, 6.66, 38.48], [5.61, 8.32, 36.66], [0.82, 6.66, 36.32], [0.82, 6.67, 34.4], [5.6, 5.0, 33.41], [1.78, 5.0, 32.41], [1.77, 5.0, 30.47], [2.72, 3.33, 30.25]], "largest_force_eV_per_A": 0.021}, "run_times": ["structure search with the learned potential PET-MAD and D3 (174 atoms): 397 s on 16 vCPUs (AMD EPYC).", "r²SCAN+rVV10 potentials and edges of a bulk crystal in our DFT code, 2 runs (7 to 12 atoms): 5 to 6 s each on 16 vCPUs (AMD EPYC).", "HSE06 band edges of a bulk crystal in our DFT code, 2 runs (7 to 12 atoms): 17 to 18 s each on 16 vCPUs (AMD EPYC).", "r²SCAN+rVV10 relaxation of a slab in our DFT code, 3 runs (48 to 174 atoms): 45 to 1,025 s each on 16 vCPUs (AMD EPYC, Intel Xeon).", "r²SCAN+rVV10 single point of a slab in our DFT code, 3 runs (48 to 174 atoms): 19 to 279 s each on 16 vCPUs (AMD EPYC, Intel Xeon)."]}